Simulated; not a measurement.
{"formula": "Eu3SbO6", "space_group": "R-3", "property": "orbital make-up of the electronic states", "method": {"name": "r²SCAN, with Löwdin's projections of the states", "program": "our DFT code", "known_error": "In our tests on 61 crystals, our DFT code and VASP agreed within 0.05 eV on a centre and 1 point on a share nine times in ten, but another choice of orbitals often changes a share by 10 to 60% of itself, and typically moves a centre by 0.1 eV, or by 0.3 for an early metal's d and 0.7 for a metal's p."}, "notes": ["Our DFT code projects the states on free atoms' orbitals, made orthogonal by Löwdin's method, and our own script averages over energy, so counts and shares are approximate.", "A shell's centre is the mean energy of the middle 80% of its filled states, over all its element's atoms, and its marks are the means around their 10% and 90% points. Its count includes its share of the bonds, so a formally empty shell has one too.", "What a shell has below the lowest energy that is counted, as in the 2s bands of N, O and F, is left out, so its count can be short.", "Energies are from the Fermi level, and states are counted down to −12 eV, or −17 for Sb 5s. A shell may have gaps between its marks, so its centre is a mean and needn't be a level. Weight in a distant band can pull a mark far out, and the centre too.", "Densities of states are of both spins, and are converged to about 5%, except beside narrow peaks and in dips. Those at the Fermi level are averaged over about 0.1 eV, so beside a steep edge they take in its tail.", "The rest of the states lies in shells that aren't named, such as most elements' outer s, or in no orbital, as between the atoms. Most metals' empty p shells aren't projected on, so their neighbours' counts and shares take in part of that weight.", "The d shell of Eu is wide enough to take in part of the neighbours' states, so its weight in the filled states and at the Fermi level can be too high.", "These states are calculated without spin–orbit coupling, which would split Eu 4f and Sb 5p.", "The remaining notes are on the crystal's structure and ground state.", "r²SCAN can make the volume of a compound of divalent Eu 5% too small.", "r²SCAN can choose the wrong magnetic order in a metal."], "caution": "The crystal's structure or ground state is in some doubt; see the notes after the results.", "structure": {"cell": {"a": 9.769, "c": 11.374}, "sites": [["Eu", "18f", 0.0379, 0.268, 0.2084], ["Sb", "3a", 0, 0, 0], ["Sb", "3b", 0, 0, 0.5], ["O", "18f", 0.0257, 0.1757, 0.8944], ["O", "18f", 0.0288, 0.1879, 0.4058]], "relaxed_in": "r²SCAN", "starting_structure": "a guess, made by putting other elements into another crystal's structure, and relaxing or resizing it with learned potentials"}, "values": {"filled_shells": {"Eu 5d": {"electrons_per_atom": 0.9, "centre_eV": -4.99, "lower_mark_eV": -7.0, "upper_mark_eV": -3.5}, "Eu 4f": {"electrons_per_atom": 6.7, "centre_eV": -0.49, "lower_mark_eV": -0.7, "upper_mark_eV": -0.2}, "Sb 5s": {"electrons_per_atom": 0.7, "centre_eV": -10.16, "lower_mark_eV": -10.3, "upper_mark_eV": -9.2}, "Sb 5p": {"electrons_per_atom": 1.1, "centre_eV": -6.99, "lower_mark_eV": -7.2, "upper_mark_eV": -6.6}, "O 2p": {"electrons_per_atom": 4.9, "centre_eV": -4.73, "lower_mark_eV": -7.1, "upper_mark_eV": -3.6}}, "states_at_the_fermi_level_per_eV_per_atom": 1.2, "mean_states_per_eV_per_atom_in_ranges_from_the_fermi_level": {"−1.5 to 0 eV": 1.34, "−0.3 to 0 eV": 1.21, "0 to 0.3 eV": 0.32, "0 to 1.5 eV": 0.11}, "shares_at_the_fermi_level_percent": {"Eu 4f": 95, "O 2p": 3, "Eu 5d": 1, "the rest": 1}, "states_at_the_fermi_level_per_eV_per_atom_of_its_element": {"Eu 5d": 0.036, "Eu 4f": 3.82, "Sb 5s": 0.004, "Sb 5p": 0.006, "O 2p": 0.061}}, "ground_state": {"method": "r²SCAN", "program": "our DFT code", "energy_above_hull_meV_per_atom": 2, "magnetic_order": "ferromagnetic"}, "notes_on_the_results": {"notes": ["Within 1.5 eV of the Fermi level the density of states, per eV and atom and averaged over about 0.1 eV, is highest (3.57) at −0.65 eV. It stays above half of that from −0.78 to −0.28 eV. Unaveraged, it is under 0.002, as in a gap or a very light band, from about −3.23 to −0.83 eV.", "The remaining notes are on the crystal's structure and ground state.", "r²SCAN puts europium's filled 4f states too high, which often closes a gap, and then makes its magnetic order unreliable. In that functional the crystal's electrons nearly fill whole bands, so the real one may well be a semiconductor."]}, "run_times": {"this_property": ["Our DFT code, r²SCAN single point with density of states (20 atoms, 6×6×6 k-mesh, 10×10×10 k-mesh for the density of states, spin-polarised): 3.6 min on 16 vCPUs (Intel Xeon)."]}}